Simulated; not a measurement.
{"property": "nucleation of a metal on a surface: a small cluster, flat against heaped", "metal": "Ag", "atoms": 5, "substrate": "bare rutile TiO₂(110)", "series": ["Ag clusters on bare rutile TiO₂(110), by the number of atoms", "Clusters of 5 atoms on bare rutile TiO₂(110), by the metal", "Clusters of 5 Ag atoms, by the substrate"], "slab": "The slab was cut from the bulk crystal, with 3 trilayers, of which the lowest is held. Its back has split water, which stands in for the crystal below. Its cell has 126 atoms. Binding on this face swings with the number of layers. The slab's highest filled level lies in its lower half, about 0.3 eV inside the upper half's gap.", "method": "Plane-wave PAW DFT, with a dipole correction, a 2×2 k-mesh and 0.03 eV of Gaussian smearing, from which the energies are extrapolated to none. r²SCAN+rVV10 (cutoff 570 eV) chose the structures. PBEsol (510 eV) and rev-vdW-DF2 (510 eV) relaxed those again wherever they give a value, with no wider search. All are on r²SCAN+rVV10's lattice. In the DFT code each final energy had a search for lower electronic states with collinear spins, which doesn't try every magnetic order. There is no spin–orbit, zero-point or thermal term, and no vibrations were calculated. The free atom is in each method's lowest state, which needn't be the real atom's.", "search": "The learned potentials PET-MAD-S v1.6.0 and PET-OMat-S v1.0.0 (with D3) and a third one relaxed 470 random, grown and altered starts, and any that split or came within 4.3 Å of its periodic image was dropped. r²SCAN+rVV10 at 450 eV on a 1×1 k-mesh shifted off Γ began to relax 20 of their low structures, and went on with 10, of which 4 had the full settings. A potential also chose some of the relaxations' steps, but every structure here ends on DFT's own forces (at most 0.06 eV/Å, or 0.08 in the other relaxed methods).", "definitions": "A cluster is heaped if an atom sits on top of others, or stands over 1.2 Å above one and clearly further from the slab, so an upright one counts. Any other is called flat, and can be tilted, puckered or even three-dimensional. Either may be a saddle. One under which a bond of the slab has parted counts apart, as reacted. Reactions, alloying and defects weren't searched for. But for their difference, the energies are of the lower of flat and heaped, and a positive binding is a gain.", "known_errors": "This method missed our own marks against measurements. In r²SCAN+rVV10, dimers' binding on metals had a median error of 47% (0.09 eV; always guessing the measured median gives 34%), too strong in 6 of 14, with the right sign in 10 of 11 changes over 0.1 eV. Lone atoms' binding, nearly all on metals, had a median error of 26% (0.53 eV; always guessing the measured median gives 15%), too strong in 21 of 26, with the right sign in 48 of 62 changes over 0.1 eV. Whether the flat cluster of six is the lower gave the observed wetting in 50 of 59 pairs, and wrongly said 'wets' in 9 and 'does not wet' in 0, while guessing that metals alone are wetted gets 50. No nitride, silica or passivated face was among these. A search of twice the effort from another seed, on 25 random pairs of this sort, ended over 0.1 eV lower for 8 of 129 structures and as much higher for 1 (by at most 1.2 eV, or 11% of that one's binding against free atoms). It found 6 forms that the first hadn't, and missed 3. With a denser mesh (and a metal one layer thicker) or a wider sheet, the binding per atom of 12 clusters of four against free atoms moved by at most 0.09 eV (2%). Heaped less flat moved by at most 0.11 eV (10% of its mean size), but for one case whose new search missed the lowest heap, by 2.0 eV.", "doubts": ["Some of these results are doubtful; see the notes after them."], "energies_eV": {"heaped less flat, for the whole cluster (positive if flat is lower)": {"r²SCAN+rVV10": 0.57, "PBEsol": 0.44, "rev-vdW-DF2": 0.57}, "binding per atom, against lone adatoms": {"r²SCAN+rVV10": 1.07, "PBEsol": 1.07, "rev-vdW-DF2": 1.03}, "binding of the last atom, against a lone adatom": {"r²SCAN+rVV10": 1.74, "PBEsol": 1.75, "rev-vdW-DF2": 1.72}, "energy per atom over the bulk metal": {"r²SCAN+rVV10": 1.03, "PBEsol": 1.08, "rev-vdW-DF2": 0.92}, "binding per atom, against free atoms": {"r²SCAN+rVV10": 2.15, "PBEsol": 2.0, "rev-vdW-DF2": 1.85}, "binding against two clusters, of 3 and 2 atoms": {"r²SCAN+rVV10": 1.13, "PBEsol": 0.98, "rev-vdW-DF2": 0.93}}, "agreement_on_the_sign": {"heaped less flat, for the whole cluster (positive if flat is lower)": "all 3 methods agree", "binding per atom, against lone adatoms": "all 3 methods agree"}, "changes_of_form": ["Of the heaped structures that r²SCAN+rVV10 followed, 7 became flat. So the one that is given may be barely stable, or a saddle."], "structures_in_r²SCAN+rVV10": {"surface_cell_ang": [[10.97, 0.0], [3.31, 10.46]], "flat": {"shape": "planar", "raised_atoms": 0, "distances_between_neighbours_ang": [2.64, 2.64, 2.72, 2.72, 2.72, 2.72], "each_atom's_nearest_in_the_slab_ang": ["Ti 3.26", "O 2.33", "O 2.33", "O 2.33", "O 2.33"], "heights_over_the_clean_slab's_highest_atom_but_H_ang": [1.79, 1.35, 1.35, 1.35, 1.35], "largest_move_of_a_slab_atom_but_H_ang": 0.13, "bader_charge_e": 0.9, "atoms'_Hirshfeld_moments_muB": [0.0, 0.0, 0.0, 0.0, 0.0], "moment_of_the_cell_muB": -0.1, "work_function_eV": 4.29, "binding_within_the_cluster_lifted_off_and_frozen_eV": 6.39, "binding_of_that_frozen_cluster_to_the_slab_eV": 4.33, "distance_to_its_periodic_image_ang": 5.7, "atoms_from_its_middle_ang": ["Ag 0.00 0.00 0.35", "Ag -2.67 -0.32 -0.09", "Ag -1.11 -2.45 -0.09", "Ag 2.67 0.32 -0.09", "Ag 1.11 2.45 -0.09"], "nearest_slab_atoms_ang": ["O 4.23 -0.81 -1.40", "O -0.51 -4.28 -1.40", "O 0.50 4.28 -1.40", "O -4.23 0.81 -1.40", "O -1.92 0.13 -2.67", "O 0.45 1.87 -2.67", "O -0.46 -1.87 -2.68", "O 1.92 -0.13 -2.68", "Ti 2.37 1.73 -2.86", "Ti -2.37 -1.74 -2.86", "O 2.86 3.62 -2.53", "O -4.31 -1.64 -2.53", "O 4.31 1.63 -2.54", "O -2.86 -3.62 -2.54", "Ti 0.00 0.00 -2.91", "Ti -0.76 3.50 -2.56", "Ti -3.11 1.78 -2.56", "Ti 3.11 -1.78 -2.56", "Ti 0.76 -3.50 -2.56", "O 1.88 -2.57 -1.45", "O -1.88 2.57 -1.45"]}, "heaped": {"shape": "three-dimensional", "raised_atoms": 1, "distances_between_neighbours_ang": [2.61, 2.63, 2.65, 2.77, 2.78, 2.83, 2.92, 2.95], "each_atom's_nearest_in_the_slab_ang": ["O 2.39", "O 2.45, O 2.63", "O 2.33, O 2.50", "O 2.34, O 2.63", "O 4.43"], "heights_over_the_clean_slab's_highest_atom_but_H_ang": [1.38, 1.32, 1.27, 1.27, 3.37], "largest_move_of_a_slab_atom_but_H_ang": 0.13, "bader_charge_e": 0.97, "atoms'_Hirshfeld_moments_muB": [0.0, 0.0, 0.0, 0.0, 0.0], "moment_of_the_cell_muB": -0.1, "work_function_eV": 3.82, "binding_within_the_cluster_lifted_off_and_frozen_eV": 6.38, "binding_of_that_frozen_cluster_to_the_slab_eV": 3.78, "distance_to_its_periodic_image_ang": 6.2, "atoms_from_its_middle_ang": ["Ag 2.50 0.14 -0.34", "Ag 0.25 1.48 -0.41", "Ag -2.26 -0.07 -0.45", "Ag 0.22 -1.44 -0.45", "Ag -0.70 -0.11 1.65"], "nearest_slab_atoms_ang": ["O -2.86 1.79 -1.73", "O 0.92 -3.29 -1.69", "O 3.33 -1.62 -1.72", "O -0.44 3.45 -1.69", "O -2.88 -0.69 -2.80", "O -0.50 1.06 -2.89", "O 0.95 -0.94 -2.93", "O 3.39 0.85 -2.89", "Ti 1.48 0.93 -3.10", "Ti -0.96 -0.78 -3.20", "O -1.42 -2.66 -2.87", "Ti -4.11 0.99 -2.86", "O -5.24 0.08 -1.73", "O 1.91 2.82 -2.87", "Ti 2.19 -2.55 -2.87", "Ti -1.68 2.70 -2.86", "Ti 4.59 -0.82 -2.84"]}}, "lone_adatom": {"binding_against_the_free_atom_eV": {"r²SCAN+rVV10": 1.08, "PBEsol": 0.94, "rev-vdW-DF2": 0.82}, "in_r²SCAN+rVV10": {"each_atom's_nearest_in_the_slab_ang": ["O 2.27, O 2.27, O 2.56"], "heights_over_the_clean_slab's_highest_atom_but_H_ang": [1.36], "largest_move_of_a_slab_atom_but_H_ang": 0.22, "bader_charge_e": 0.73, "atoms'_Hirshfeld_moments_muB": [0.0], "moment_of_the_cell_muB": 0.1, "work_function_eV": 3.93}}, "free_atom's_unpaired_electrons": {"r²SCAN+rVV10": 1.0, "PBEsol": 1.0, "rev-vdW-DF2": 1.0, "HSE06+D3(BJ)": 1.0}, "bulk_metal_cohesive_energy_eV": {"r²SCAN+rVV10": 3.17, "PBEsol": 3.09, "rev-vdW-DF2": 2.77}, "clean_slab_in_r²SCAN+rVV10": {"band_edges_from_the_vacuum_on_a_2x2_mesh_through_Gamma_eV": [-7.53, -5.3]}, "other_runs": "Those of the lone adatom, the clean slab and the other references are in this pair's record of two atoms, and each smaller cluster's in its own.", "notes_on_the_results": {"doubts": ["The program questioned the state or energy of the lone adatom in HSE06+D3(BJ) (excitonic_instability), the flat cluster of 4 in HSE06+D3(BJ) (excitonic_instability) and the heaped cluster of 4 in HSE06+D3(BJ) (excitonic_instability, unconfirmed_state)."]}, "run_times": ["relaxations with a learned potential, and not DFT, 5 runs (131 atoms): 1 to 39 s each on one shared H100.", "search for a cluster's structures on the learned potential PET-MAD-S v1.6.0 (131 atoms): 966 s on 8 vCPUs (AMD EPYC).", "search for a cluster's structures on the learned potential PET-OMat-S v1.0.0 (131 atoms): 644 s on 8 vCPUs (Intel Xeon).", "r²SCAN+rVV10 points of a first look at a cluster, in the DFT code, 6 runs (131 atoms): 179 to 663 s each on 8 vCPUs (AMD EPYC, AMD EPYC 9755, Intel Xeon).", "r²SCAN+rVV10 points of a first look at a cluster (first steps chosen on PET-MAD-S v1.6.0, corrected to them), in the DFT code, 7 runs (131 atoms): 183 to 886 s each on 8 vCPUs (AMD EPYC, Intel Xeon).", "r²SCAN+rVV10 points of a first look at a cluster (first steps chosen on PET-OMat-S v1.0.0, corrected to them), in the DFT code, 7 runs (131 atoms): 193 to 494 s each on 8 vCPUs (AMD EPYC, AMD EPYC 9755, Intel Xeon).", "r²SCAN+rVV10 points that relax a cluster (first steps chosen on PET-OMat-S v1.0.0, corrected to them), in the DFT code, 5 runs (131 atoms): 234 to 939 s each on 8 vCPUs (AMD EPYC, Intel Xeon).", "r²SCAN+rVV10 points that relax a cluster, in the DFT code, 3 runs (131 atoms): 523 to 3,339 s each on 8 vCPUs (AMD EPYC, Intel Xeon).", "r²SCAN+rVV10 points that relax a cluster (first steps chosen on PET-MAD-S v1.6.0, corrected to them), in the DFT code, 2 runs (131 atoms): 114 to 665 s each on 8 vCPUs (AMD EPYC, Intel Xeon).", "r²SCAN+rVV10 points that relax a cluster, with the search for lower states (first steps chosen on PET-OMat-S v1.0.0, corrected to them), in the DFT code, 2 runs (131 atoms): 1,492 to 1,868 s each on 16 vCPUs (Intel Xeon).", "r²SCAN+rVV10 points that relax a cluster, with the search for lower states (first steps chosen on PET-MAD-S v1.6.0, corrected to them), in the DFT code (131 atoms): 1,816 s on 16 vCPUs (AMD EPYC).", "r²SCAN+rVV10 points that relax a cluster, with the search for lower states, in the DFT code (131 atoms): 1,634 s on 16 vCPUs (Intel Xeon).", "PBEsol points that relax a cluster, with the search for lower states (first steps chosen on PET-OMat-S v1.0.0, corrected to them), in the DFT code (131 atoms): 767 s on 16 vCPUs (AMD EPYC).", "rev-vdW-DF2 points that relax a cluster, with the search for lower states (first steps chosen on PET-OMat-S v1.0.0, corrected to them), in the DFT code (131 atoms): 1,410 s on 16 vCPUs (Intel Xeon).", "r²SCAN+rVV10 single points of a cluster lifted off its slab, with the search for lower states, in the DFT code, 2 runs (5 atoms): 119 to 164 s each on 8 vCPUs (AMD EPYC 9755, Intel Xeon).", "PBEsol points that relax a cluster, with the search for lower states, in the DFT code (131 atoms): 859 s on 16 vCPUs (Intel Xeon).", "rev-vdW-DF2 points that relax a cluster, with the search for lower states, in the DFT code (131 atoms): 1,168 s on 16 vCPUs (Intel Xeon)."]}